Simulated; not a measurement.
{"formula": "LaCo2BC", "space_group": "Cmcm", "property": "plasma frequency and Fermi velocity", "method": {"name": "r²SCAN", "program": "The DFT code and BoltzTraP2 26.3.1", "known_error": "In our tests on 28 metals, its plasma frequencies missed the measured ones by 13% in the median and were mostly too high, most of all in the magnets Fe and FeSn, at 1.7 and 2.6 times the measured."}, "notes": ["BoltzTraP2 interpolated the bands from 940 irreducible k-points. The sums over the Fermi surface are at 300 K, without spin–orbit coupling. The plasma frequency is Drude's, unscreened. All electrons are taken to have one mean free path λ, which isn't calculated. Correlations that make electrons heavier are left out.", "These are the figures of the magnetic order that is given, and can change much with that order."], "caution": "The crystal's structure or ground state is in some doubt; see the notes after the results.", "values": {"plasma_frequency_eV": 2.25, "rms_fermi_velocity_1e5_m_per_s": 2.0, "resistivity_times_mean_free_path_1e-16_ohm_m2": 21.5, "lowest_plasma_frequency_eV": 2.07, "highest_plasma_frequency_eV": 2.49, "resistivity_times_mean_free_path_along_best_axis_1e-16_ohm_m2": 17.1, "resistivity_times_mean_free_path_along_worst_axis_1e-16_ohm_m2": 28.2}, "structure": {"cell": {"a": 3.898, "b": 10.044, "c": 6.554}, "sites": [["La", "4c", 0, 0.4484, 0.25], ["Co", "8f", 0, 0.1734, 0.0565], ["B", "4c", 0, 0.7351, 0.25], ["C", "4a", 0, 0, 0]], "relaxed_in": "r²SCAN", "starting_structure": "a guess, made by putting other elements into a structure that a learned potential had relaxed, and scaling its cell"}, "ground_state": {"method": "r²SCAN", "program": "dft", "energy_above_hull_meV_per_atom": 367, "magnetic_order": "antiferromagnetic"}, "notes_on_the_results": {"notes": ["The plasma frequency is 2.49 eV along c, 2.17 along b and 2.07 along a, with a root mean square of 2.25. On their own k-mesh, these sums have 0.62 states per eV and atom at the Fermi level.", "The resistivity times λ is 17.1 × 10⁻¹⁶ Ω m² along c, 22.0 along a and 28.2 along b, with a harmonic mean of 21.5.", "The remaining notes are on the crystal's structure and ground state.", "DFT often gives a metal weak moments that the real one lacks, so this one's may not be real."]}, "run_times": {"this_property": ["r²SCAN single point with band energies, 9 runs (20 atoms, 400 k-points, spin-polarised): from 34 s (bands at 66 k-points) to 72 s (bands at 320 k-points) on 16 vCPUs (AMD EPYC), summing to 8.5 min.", "BoltzTraP2, band interpolation and Boltzmann transport, 4 runs (20 atoms, 24 bands): from 4 s (66 irreducible k-points) to 13 s (940 irreducible k-points) on 4 vCPUs, summing to 26 s.", "Together these used 2.3 vCPU-hours."]}}